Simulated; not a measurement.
{"formula": "LaP6N12H4", "space_group": "Aem2", "property": "effective masses", "method": {"name": "r²SCAN without spin–orbit coupling or phonons, as the bare bands' conductivity masses, averaged over each edge's carriers at 300 K", "program": "The DFT code and BoltzTraP2 26.3.1"}, "notes": ["A carrier's mass is the harmonic mean over directions.", "The distance to the next band is the least at one k-point, among the states within 0.1 eV of the edge.", "A density-of-states mass is that of one band with both spins which would hold as many carriers.", "The moments are held in their order, which a real crystal may have lost at 300 K. Another order, even of nearly the same energy, can halve or double a heavy mass.", "Coordinates of k are in the reciprocal axes of the conventional cell.", "The remaining notes are on the crystal's structure and ground state.", "r²SCAN can choose the wrong magnetic order, or give one to a crystal that really has none."], "caution": "Some of these results are doubtful; see the notes after them.", "values": {"electron_mass_mₑ": 3.2, "electron_masses_by_direction_mₑ": {"along b": 2.0, "along a": 3.8, "along c": 5.4}, "electron_density_of_states_mass_mₑ": 2.2, "effective_density_of_conduction_states_at_300_K_per_cm3": 8.2e+19, "conduction_bottom_at": "zone-boundary point k = (0, 1, 0)", "distance_to_the_next_conduction_band_of_its_spin_eV": 0.0, "distance_to_the_conduction_bottom_of_the_other_spin_eV": 0.21, "hole_mass_mₑ": 2.8, "hole_masses_by_direction_mₑ": {"along c": 1.4, "along b": 3.8, "along a": 14}, "hole_density_of_states_mass_mₑ": 2.0, "effective_density_of_valence_states_at_300_K_per_cm3": 7.3e+19, "valence_top_at": "zone-boundary point k = (0.5, 0, 0)", "distance_to_the_next_valence_band_of_its_spin_eV": 0.1, "distance_to_the_valence_top_of_the_other_spin_eV": "over 3"}, "structure": {"cell": {"a": 8.642, "b": 23.431, "c": 4.882}, "sites": [["La", "4c", 0.2158, 0.25, 0], ["P", "8d", 0.0885, 0.1447, 0.4269], ["P", "8d", 0.2725, 0.0351, 0.3908], ["P", "8d", 0.4142, 0.1535, 0.4394], ["N", "8d", 0.0613, 0.1582, 0.1065], ["N", "8d", 0.1148, 0.0728, 0.4666], ["N", "8d", 0.2446, 0.1764, 0.5259], ["N", "8d", 0.283, 0.0215, 0.069], ["N", "8d", 0.4093, 0.0817, 0.4698], ["N", "8d", 0.446, 0.1746, 0.1296], ["H", "8d", 0.0138, 0.0528, 0.4177], ["H", "8d", 0.4823, 0.0637, 0.9753]], "relaxed_in": "r²SCAN", "starting_structure": "a guess, made by putting other elements into another crystal's structure, and relaxing or resizing it with learned potentials"}, "ground_state": {"method": "r²SCAN", "program": "dft", "energy_above_hull_meV_per_atom": 48, "magnetic_order": "ferromagnetic", "kind_of_order_is_decided_in_this_method": false}, "notes_on_the_results": {"notes": ["Holes, whose edge lies at the zone-boundary point k = (0.5, 0, 0): 1.37 mₑ along c, 3.84 along b and 14.3 along a, with a harmonic mean of 2.84. Their density-of-states mass, that of one band with both spins which would hold as many carriers as all their valleys do, is 2.04 mₑ. At the edge's own wavevector, the next band of its spin lies 0.21 eV lower. Among the states within 0.1 eV of the edge, that vertical distance falls to about 0.10 eV. The other spin's edge lies about 4.22 eV lower.", "The remaining notes are on the crystal's structure and ground state.", "The crystal's relaxation began in space group Fmm2 with 23 atoms in the primitive cell, and didn't keep that symmetry.", "The magnetic order is undecided, since the lowest states are too close to rank with confidence.", "The gap depends on the order: in r²SCAN and on the same k-points, another state, with opposed spins and no net moment, has a gap that is 0.07 eV wider.", "Where a spin is spread over several atoms, as here, the gap in r²SCAN was typically about half of HSE06's in our tests."], "on_the_method": {"known_error": "We have no test on magnets or on bands as narrow as its electrons', whose masses depend strongly on the functional, and whose real carriers often hop as small polarons."}}, "run_times": {"this_property": ["r²SCAN single point with band energies, 5 runs (46 atoms, 135 k-points, spin-polarised): from 73 s (bands at 30 k-points) to 6.3 min (bands at 201 k-points) on 16 vCPUs (Intel Xeon), summing to 19 min.", "BoltzTraP2, band interpolation and Boltzmann transport (46 atoms, 14 bands, 353 irreducible k-points): 7 s on 4 vCPUs (AMD EPYC).", "Together these used 5.1 vCPU-hours."]}}